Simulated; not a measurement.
{"series": "Reactions with (CH3)2NNH2 in the gas: protolysis, by its H–CH3N(CH3)NH, at a precursor's CH3", "what_changes": "the precursor, which may be a fragment of one or the product of its earlier exchanges, and may never have been made", "about": "These values are gathered from the members' own records, and the series may have further members that aren't given here. A pair of members is compared in the methods that have both. The methods disagree on it if two put it in opposite orders, each by more than any stated margin, and it's otherwise too close to tell if one is within that margin. Signs are counted likewise. A percentage is null where the mean size is within the margin. Agreement between methods doesn't show that they're right.", "quantities": [{"quantity": "the reaction's enthalpy at 298 K, in kJ/mol", "methods_and_checks": ["Single points in def2-TZVPD in PySCF, on ωB97X-D3(BJ) structures (or in a few cases ωB97X-V's) that the learned potential OrbMol-v2 proposed, with harmonic thermal terms. Each is one reaction of free molecules in the gas, which was listed by rule, and the pair may react faster in another way. Against measurements on small molecules, ωB97M-V missed three of our five marks. Its reaction enthalpies are off by 7 kJ/mol on average (8%) in 27 cases with no transition metal, which passed, and by 20 (24%) in 14 with one, which missed. Its 16 rates of abstraction are off threefold on average, which passed. Its 12 other rates are off twentyfold, and their changes between like cases by 106%, which missed. The worst are its only two of transition metals: Ti(NMe2)4 with NH3 is ten million times too slow, for no known reason, and Fe(CO)4 with H2, which changes spin, 20,000 times too fast. Its 20 activation energies are off by 7 kJ/mol (42%), which missed. In that order CCSD(T), which lacks that Ti case, is off by 6%, 16%, elevenfold, eightfold and 21%. Four more cases have no calculated rate. Nearly all the rates are of silanes and germanes, and none is of Mo, W, Ru, Rh or Ir, nor of an exchange between centres, a silylation, an addition to an oxo or a transfer of O."], "members": [{"member": "Al(CH3)2Cl + (CH3)2NNH2 → Al(CH3N(CH3)NH)(CH3)Cl + CH4", "ωB97M-V": -110.8, "PW6B95-D3(BJ)": -114.3, "PBE0-D3(BJ)": -106.5, "r²SCAN-D4": -116.0}, {"member": "Al(CH3)3 + (CH3)2NNH2 → Al(CH3N(CH3)NH)(CH3)2 + CH4", "ωB97M-V": -108.3, "PW6B95-D3(BJ)": -111.7, "PBE0-D3(BJ)": -103.6, "r²SCAN-D4": -113.3}, {"member": "AlH(CH3)2 + (CH3)2NNH2 → AlH(CH3N(CH3)NH)(CH3) + CH4", "ωB97M-V": -111.3, "PW6B95-D3(BJ)": -115.2, "PBE0-D3(BJ)": -107.4, "r²SCAN-D4": -117.4}, {"member": "Ga(CH3)3 + (CH3)2NNH2 → Ga(CH3N(CH3)NH)(CH3)2 + CH4", "ωB97M-V": -69.9, "PW6B95-D3(BJ)": -72.1, "PBE0-D3(BJ)": -68.3, "r²SCAN-D4": -75.1}, {"member": "In(CH3)3 + (CH3)2NNH2 → In(CH3N(CH3)NH)(CH3)2 + CH4", "ωB97M-V": -50.3, "PW6B95-D3(BJ)": -52.4, "PBE0-D3(BJ)": -48.8, "r²SCAN-D4": -55.9}, {"member": "Pt(CH3)2(cod) + (CH3)2NNH2 → Pt(CH3N(CH3)NH)(CH3)(cod) + CH4 (cod is 1,5-cyclooctadiene, C8H12)", "ωB97M-V": -38.9, "PW6B95-D3(BJ)": -43.3, "PBE0-D3(BJ)": -41.3, "r²SCAN-D4": -49.3}, {"member": "Pt(MeCp)(CH3)3 + (CH3)2NNH2 → Pt(CH3N(CH3)NH)(MeCp)(CH3)2 + CH4 (MeCp is methylcyclopentadienyl, C6H7)", "note": "Its own record has doubts.", "ωB97M-V": 5.7, "PW6B95-D3(BJ)": 1.8, "PBE0-D3(BJ)": 4.7, "r²SCAN-D4": -6.4}, {"member": "Ti(CH3)Cl3 + (CH3)2NNH2 → Ti(CH3N(CH3)NH)Cl3 + CH4", "ωB97M-V": -161.6, "PW6B95-D3(BJ)": -169.9, "PBE0-D3(BJ)": -165.3, "r²SCAN-D4": -170.9}], "agreement": {"margin": 4.0, "all methods": {"on_each_member's_sign": {"agree": 7, "disagree": 1}, "on_each_pair's_order": {"agree": 25, "disagree": 0, "too_close_to_tell": 3}}, "PW6B95-D3(BJ) against ωB97M-V": {"on_each_member's_sign": {"agree": 7, "disagree": 0, "too_close_to_tell": 1}, "on_each_pair's_order": {"agree": 25, "disagree": 0, "too_close_to_tell": 3}, "mean_difference": -3.96, "mean_absolute_difference_as_percent_of_the_mean_size": 4.8, "mean_absolute_difference_in_changes_between_members_as_percent_of_their_mean_size": 3.2}, "PBE0-D3(BJ) against ωB97M-V": {"on_each_member's_sign": {"agree": 8, "disagree": 0}, "on_each_pair's_order": {"agree": 25, "disagree": 0, "too_close_to_tell": 3}, "mean_difference": 1.11, "mean_absolute_difference_as_percent_of_the_mean_size": 3.5, "mean_absolute_difference_in_changes_between_members_as_percent_of_their_mean_size": 6.1}, "r²SCAN-D4 against ωB97M-V": {"on_each_member's_sign": {"agree": 7, "disagree": 1}, "on_each_pair's_order": {"agree": 25, "disagree": 0, "too_close_to_tell": 3}, "mean_difference": -7.36, "mean_absolute_difference_as_percent_of_the_mean_size": 9.0, "mean_absolute_difference_in_changes_between_members_as_percent_of_their_mean_size": 5.0}}}, {"quantity": "the enthalpy of the fastest path's highest saddle over the free reactants at 298 K, in kJ/mol", "methods_and_checks": ["Single points in def2-TZVPD in PySCF, on ωB97X-D3(BJ) structures (or in a few cases ωB97X-V's) that the learned potential OrbMol-v2 proposed, with harmonic thermal terms. Each is one reaction of free molecules in the gas, which was listed by rule, and the pair may react faster in another way. Against measurements on small molecules, ωB97M-V missed three of our five marks. Its reaction enthalpies are off by 7 kJ/mol on average (8%) in 27 cases with no transition metal, which passed, and by 20 (24%) in 14 with one, which missed. Its 16 rates of abstraction are off threefold on average, which passed. Its 12 other rates are off twentyfold, and their changes between like cases by 106%, which missed. The worst are its only two of transition metals: Ti(NMe2)4 with NH3 is ten million times too slow, for no known reason, and Fe(CO)4 with H2, which changes spin, 20,000 times too fast. Its 20 activation energies are off by 7 kJ/mol (42%), which missed. In that order CCSD(T), which lacks that Ti case, is off by 6%, 16%, elevenfold, eightfold and 21%. Four more cases have no calculated rate. Nearly all the rates are of silanes and germanes, and none is of Mo, W, Ru, Rh or Ir, nor of an exchange between centres, a silylation, an addition to an oxo or a transfer of O."], "members": [{"member": "Al(CH3)2Cl + (CH3)2NNH2 → Al(CH3N(CH3)NH)(CH3)Cl + CH4", "ωB97M-V": 10.3, "PW6B95-D3(BJ)": 10.0, "PBE0-D3(BJ)": -2.8, "r²SCAN-D4": -11.0}, {"member": "Al(CH3)3 + (CH3)2NNH2 → Al(CH3N(CH3)NH)(CH3)2 + CH4", "ωB97M-V": 10.9, "PW6B95-D3(BJ)": 10.6, "PBE0-D3(BJ)": -1.7, "r²SCAN-D4": -10.0}, {"member": "AlH(CH3)2 + (CH3)2NNH2 → AlH(CH3N(CH3)NH)(CH3) + CH4", "ωB97M-V": 11.2, "PW6B95-D3(BJ)": 10.1, "PBE0-D3(BJ)": -2.0, "r²SCAN-D4": -10.5}, {"member": "Ga(CH3)3 + (CH3)2NNH2 → Ga(CH3N(CH3)NH)(CH3)2 + CH4", "ωB97M-V": 57.2, "PW6B95-D3(BJ)": 58.7, "PBE0-D3(BJ)": 45.8, "r²SCAN-D4": 36.3}, {"member": "In(CH3)3 + (CH3)2NNH2 → In(CH3N(CH3)NH)(CH3)2 + CH4", "ωB97M-V": 60.9, "PW6B95-D3(BJ)": 62.9, "PBE0-D3(BJ)": 51.0, "r²SCAN-D4": 40.4}, {"member": "Pt(CH3)2(cod) + (CH3)2NNH2 → Pt(CH3N(CH3)NH)(CH3)(cod) + CH4 (cod is 1,5-cyclooctadiene, C8H12)", "ωB97M-V": 137.3, "PW6B95-D3(BJ)": 139.2, "PBE0-D3(BJ)": 125.1, "r²SCAN-D4": 119.9}, {"member": "Pt(MeCp)(CH3)3 + (CH3)2NNH2 → Pt(CH3N(CH3)NH)(MeCp)(CH3)2 + CH4 (MeCp is methylcyclopentadienyl, C6H7)", "note": "Its own record has doubts.", "ωB97M-V": 190.7, "PBE0-D3(BJ)": 177.0, "r²SCAN-D4": 164.2}, {"member": "Ti(CH3)Cl3 + (CH3)2NNH2 → Ti(CH3N(CH3)NH)Cl3 + CH4", "ωB97M-V": 41.7, "PW6B95-D3(BJ)": 33.3, "PBE0-D3(BJ)": 25.4, "r²SCAN-D4": 22.1}], "agreement": {"margin": 4.0, "all methods": {"on_each_member's_sign": {"agree": 5, "disagree": 3}, "on_each_pair's_order": {"agree": 24, "disagree": 0, "too_close_to_tell": 4}}, "PBE0-D3(BJ) against ωB97M-V": {"on_each_member's_sign": {"agree": 5, "disagree": 0, "too_close_to_tell": 3}, "on_each_pair's_order": {"agree": 24, "disagree": 0, "too_close_to_tell": 4}, "mean_difference": -12.8, "mean_absolute_difference_as_percent_of_the_mean_size": 19.7, "mean_absolute_difference_in_changes_between_members_as_percent_of_their_mean_size": 2.9}, "r²SCAN-D4 against ωB97M-V": {"on_each_member's_sign": {"agree": 5, "disagree": 3}, "on_each_pair's_order": {"agree": 24, "disagree": 0, "too_close_to_tell": 4}, "mean_difference": -21.1, "mean_absolute_difference_as_percent_of_the_mean_size": 32.4, "mean_absolute_difference_in_changes_between_members_as_percent_of_their_mean_size": 3.7}, "PW6B95-D3(BJ) against ωB97M-V": {"on_each_member's_sign": {"agree": 7, "disagree": 0}, "on_each_pair's_order": {"agree": 17, "disagree": 0, "too_close_to_tell": 4}, "mean_difference": -0.671, "mean_absolute_difference_as_percent_of_the_mean_size": 4.7, "mean_absolute_difference_in_changes_between_members_as_percent_of_their_mean_size": 7.4}}}]}